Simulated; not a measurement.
{"material": "P6₄22 TaSi₂(10-10) on Pnma Sb₂S₃(100)", "family": "metals on semiconductors and insulators", "design": {"substrate": "Sb2S3", "film": "TaSi2", "fit": 1}, "method": "One abrupt interface between two stoichiometric slabs in vacuum, at 0 K, with the film strained to the substrate. Indices are on the axes of each space group's standard setting. Each crystal was relaxed beforehand in r²SCAN+rVV10 in VASP. The learned potential PET-MAD ranked its faces and endings, and with D3 chose the arrangement, and but for magnetic metals and some other magnets set the film's thinning and inner displacements and each slab's far face, which DFT holds as they are. r²SCAN+rVV10 in our DFT code (PAW, 480 eV, dipole correction) relaxed up to 6 Å on each side of the interface, and the same atoms of each slab alone, for up to three pairs of endings. The values are those of the pair with the highest work of separation less the cost of its two cuts, which is the potential's less what the bare slabs gain in DFT. Band edges are those of the unstrained bulk crystals in HSE06, plus any spin–orbit shift from r²SCAN in VASP, lined up by the atoms' potentials in each slab's middle, and followed to the interface along any field there.", "check_against_measurements": {"summary": "The barriers were compared with published measurements on 249 pairs, whatever face was measured and with a pair's two barriers related by its measured gap, and were 0.45 eV off for electrons and 0.53 for holes (root mean square), with the largest misses on wide gaps. Their differences between two substrates under one metal beat predicting none, though for electrons only narrowly without the gaps of over 5 eV, but those between two metals on one substrate didn't: they were 0.44 eV off against 0.38, though 70% of those measured at 0.2 eV or more had the right sign. The works were compared with those of 62 pairs, mostly from liquid drops on ceramics or glass and then raised by 28% (the median by which the solid metals' calculated surface energies exceed their liquids' measured surface tensions), and were 0.76 J/m² too high on average, most of all on nitrides, SiC and diamond, and their differences were worse than predicting none (1.04 against 0.54 J/m²). The dipole is unchecked. Where two metals' barriers were calculated to differ by 0.65 eV or more, the measured difference was typically a third of that, so a ranking of metals is the calculation's, and may not hold in real contacts. The 25 electron barriers that were calculated at 0.6 eV or less, with 1.5 eV or more for holes, were 0.5 eV too low on average. About a fifth of the library was added after this comparison: most of its magnets, ordered alloys and semimetals, every crystal of over 24 atoms, and those with Pr, Nd or a noble gas. Eleven electron barriers with those metals, seven of them Cr's, were then 0.77 eV off, or 0.43 without Cr on BN, which was 2.2 eV too low. Three more were stopped unfinished.", "properties": {"electron barrier": {"bar": "missed, with an error in a change of substrate of 0.63 eV, against a bar of 0.40 and 1.31 for predicting no change", "least_change_taken_as_resolved": "0.65 eV"}, "hole barrier": {"bar": "missed, with an error in a change of substrate of 0.80 eV, against a bar of 0.40 and 1.71 for predicting no change", "least_change_taken_as_resolved": "0.8 eV"}}, "failed": {"a barrier's change between two metals on one substrate": "an error of 0.44 eV, against a bar of 0.40 and 0.38 for predicting no change", "work of separation": "an error in a change of 1.04 J/m², against a bar of 0.45 and 0.54 for predicting no change"}}, "known_limit": "Against measurements of liquid metals on crystals with a gap, this method's works of separation did worse than predicting no change. They are those of ideal, clean faces, and can be many times the measured ones, above all on diamond, SiC and nitrides.", "warnings": ["Nothing tests how far the two crystals would react in time, or whether this interface could be grown. Other faces, endings or oxygen contents can give very different values."], "caution": "Some of these results are doubtful; see the notes after them.", "substrate": {"formula": "Sb2S3", "space_group": "Pnma", "lattice_lengths_A": [11.443, 3.839, 11.22], "face": "(100)", "cells_in_the_ending": 1, "outer_planes_before_relaxing": "S, SbS at 0.8 Å, SbS at 1.9 Å, SbS at 2.8 Å", "on_the_relaxed_bare_face": "each element's outermost atom lies at a depth of 0.0 Å for S and 0.7 Å for Sb", "hse06_gap_eV": 1.78, "r2scan_rvv10_gap_without_spin_orbit_coupling_eV": 1.47, "spin_orbit_coupling_included": true, "bare_ionisation_energy_eV": 5.78, "bare_electron_affinity_eV": 4.0}, "film": {"formula": "TaSi2", "space_group": "P6_422", "lattice_lengths_A": [4.767, 4.767, 6.553], "face": "(10-10)", "cells_in_the_ending": 1, "outer_planes_before_relaxing": "Ta, Si₂ at 0.7 Å, Si at 1.3 Å, Ta₂ at 2.1 Å", "on_the_relaxed_bare_face": "each element's outermost atom lies at a depth of 0.0 Å for Ta and 0.4 Å for Si", "note": "The lattice lengths are the unstrained crystal's, and the bare levels the strained film's.", "bare_work_function_eV": 3.8}, "fit": "4 cells of TaSi₂(10-10) on 3 of Sb₂S₃(100), with [2-423] along [010], in 129.2 Å² and 228 atoms; the film is strained by +4.3% and −0.8% in the plane and −0.6% along its normal", "values": {"electron_barrier_eV": 0.89, "hole_barrier_eV": 0.9, "work_of_separation_J_per_m2": 1.66, "shortest_distance_across_A": 2.17, "interface_dipole_eV": -1.09}, "standard_errors": {}, "definitions": {"electron_barrier_eV": "The substrate's conduction edge less the Fermi level.", "hole_barrier_eV": "The Fermi level less the substrate's valence edge.", "work_of_separation_J_per_m2": "The energy to part the interface into two relaxed slabs, with the film still strained.", "shortest_distance_across_A": "The shortest distance between an atom of the substrate and one of the film.", "interface_dipole_eV": "How far joining raises the film's levels against the substrate's, from where a common vacuum level puts them."}, "search": ["the learned potential PET-MAD, with D3's dispersion, relaxed 32 placings of 2 pairs of endings, and has a work of separation of 1.72 J/m² for this one", "Sb₂S₃ ends, before relaxing and in one cell of its face, in S, SbS at 0.8 Å, SbS at 1.9 Å, SbS at 2.8 Å", "TaSi₂ ends, before relaxing and in one cell of its face, in Ta, Si₂ at 0.7 Å, Si at 1.3 Å, Ta₂ at 2.1 Å", "TaSi₂ is chiral, and the search may have laid it in either hand"], "other_endings": ["in the same DFT with TaSi₂ ending in Si₂, Si at 0.7 Å, Ta₂ at 1.4 Å, Si at 2.2 Å, which ranks 0.92 J/m² behind: electron barrier 0.66 eV, hole barrier 1.13 eV, dipole −0.23 eV and work of separation 0.69 J/m², with a bare work function of 4.42 eV for TaSi₂ and Si–S nearest across (its joined cell's furthest atom, of S, moved 1.00 Å; less sure, for the start of a reaction or of mixing)"], "bonding": "shortest distance across 2.17 Å (Si–S, the film's atom first); contacts within 1.17 times their covalent radii and 0.7 Å of both atoms' shortest: Si–S 3.1 per nm² at 2.17–2.23 Å, Ta–S 5.4 per nm² at 2.34–2.65 Å, Si–Sb 2.3 per nm² at 2.61–2.78 Å, Ta–Sb 3.9 per nm² at 2.71–3.01 Å", "structure": {"cell_A": [[-11.517, 0.0, 0.0], [-3.839, -11.22, 0.0], [0.0, 0.0, 48.0]], "symbols": "S Sb S S Sb Sb S S Sb S S Sb S S Sb Sb S S Sb S S Sb S S Sb Sb S S Sb S S Sb S S Sb Sb S S Sb S S Sb S S Sb Sb S S Sb S S Sb S S Sb Sb S S Sb S S Sb S S Sb Sb S S Sb S S Sb S S Sb Sb S S Sb S S Sb S S Sb Sb S S Sb S S Sb S S Sb Sb S S Sb S S Sb S S Sb Sb S S Sb S S Sb S S Sb Sb S S Sb S Si Si Si Ta Ta Si Si Si Ta Si Si Si Ta Ta Si Si Si Ta Si Si Si Ta Ta Si Si Si Ta Si Si Si Ta Ta Si Si Si Ta Si Si Si Ta Ta Si Si Si Ta Si Si Si Ta Ta Si Si Si Ta Si Si Si Ta Ta Si Si Si Ta Si Si Si Ta Ta Si Si Si Ta Si Si Si Ta Ta Si Si Si Ta Si Si Si Ta Ta Si Si Si Ta Si Si Si Ta Ta Si Si Si Ta Si Si Si Ta Ta Si Si Si Ta", "substrate_atoms": 120, "positions_from_the_learned_potential_A": [[-10.57, -9.14, 6.69], [-8.65, -10.79, 7.38], [-8.65, -6.27, 7.43], [-10.56, -1.45, 8.51], [-10.56, -7.39, 8.62], [-8.64, -3.62, 9.37], [-8.64, -9.91, 9.65], [-10.56, -4.97, 10.4], [-10.57, -0.42, 10.75], [-8.64, -2.2, 11.42], [-10.56, -7.75, 12.42], [-8.64, -6.0, 13.08], [-8.64, -10.54, 13.35], [-10.56, -4.24, 14.2], [-10.56, -9.27, 14.44], [-8.64, -1.95, 15.1], [-8.64, -6.98, 15.34], [-10.56, -0.68, 16.19], [-10.56, -5.22, 16.46], [-8.64, -3.47, 17.11], [-10.56, -9.08, 18.14], [-8.64, -10.83, 18.8], [-8.64, -6.29, 19.07], [-10.56, -1.37, 19.92], [-10.56, -7.56, 20.16], [-8.64, -3.66, 20.82], [-8.64, -9.85, 21.06], [-10.56, -4.93, 21.91], [-10.56, -0.39, 22.18], [-8.64, -2.14, 22.84], [-10.54, -8.01, 23.62], [-8.9, -6.14, 23.93], [-8.66, -10.81, 24.9], [-10.1, -5.25, 25.89], [-10.33, -9.18, 25.79], [-8.21, -1.59, 26.93], [-8.72, -8.73, 28.71], [-10.85, -0.17, 28.07], [-10.83, -5.36, 29.09], [-8.57, -3.76, 28.66], [-6.73, -9.14, 6.69], [-4.81, -10.79, 7.38], [-4.81, -6.27, 7.43], [-6.72, -1.45, 8.51], [-6.73, -7.39, 8.62], [-4.8, -3.62, 9.37], [-4.8, -9.91, 9.65], [-6.72, -4.97, 10.4], [-6.73, -0.42, 10.75], [-4.8, -2.2, 11.42], [-6.72, -7.75, 12.42], [-4.8, -6.0, 13.08], [-4.8, -10.54, 13.35], [-6.72, -4.24, 14.2], [-6.72, -9.27, 14.44], [-4.8, -1.95, 15.1], [-4.8, -6.98, 15.34], [-6.72, -0.68, 16.19], [-6.72, -5.22, 16.46], [-4.8, -3.47, 17.11], [-6.72, -9.08, 18.14], [-4.8, -10.83, 18.8], [-4.8, -6.29, 19.07], [-6.72, -1.37, 19.92], [-6.72, -7.56, 20.16], [-4.8, -3.66, 20.82], [-4.8, -9.85, 21.06], [-6.72, -4.93, 21.91], [-6.72, -0.39, 22.18], [-4.8, -2.14, 22.84], [-6.89, -7.75, 24.05], [-4.5, -5.93, 24.79], [-5.08, -10.68, 24.95], [-6.59, -4.5, 25.83], [-6.89, -9.33, 25.93], [-5.38, -2.41, 26.49], [-4.77, -7.3, 26.93], [-7.24, -0.25, 28.74], [-6.95, -6.18, 27.68], [-4.91, -3.35, 28.78], [-14.4, -9.14, 6.69], [-12.48, -10.79, 7.38], [-12.48, -6.27, 7.43], [-2.88, -1.45, 8.51], [-2.89, -7.39, 8.62], [-12.48, -3.62, 9.37], [-12.48, -9.91, 9.65], [-2.88, -4.97, 10.4], [-2.89, -0.42, 10.75], [-0.97, -2.2, 11.42], [-2.88, -7.75, 12.42], [-12.48, -6.0, 13.08], [-12.48, -10.54, 13.35], [-2.88, -4.24, 14.2], [-14.4, -9.27, 14.44], [-0.96, -1.95, 15.1], [-12.48, -6.98, 15.34], [-2.88, -0.68, 16.19], [-2.88, -5.22, 16.46], [-12.48, -3.47, 17.11], [-14.4, -9.08, 18.14], [-12.48, -10.83, 18.8], [-12.48, -6.29, 19.07], [-2.88, -1.37, 19.92], [-2.88, -7.56, 20.16], [-12.48, -3.66, 20.82], [-12.48, -9.85, 21.06], [-2.88, -4.93, 21.91], [-2.88, -0.39, 22.18], [-0.96, -2.14, 22.84], [-2.84, -7.87, 23.86], [-12.4, -5.96, 24.83], [-12.18, -10.7, 25.14], [-2.71, -4.52, 25.87], [-14.18, -9.11, 25.93], [-1.13, -1.36, 26.68], [-12.47, -7.48, 26.82], [-3.02, -0.58, 27.99], [-2.87, -6.34, 29.19], [-1.25, -3.16, 28.72], [-5.13, -1.06, 41.3], [-8.29, -0.09, 41.31], [-10.55, -7.59, 40.85], [-7.08, -2.26, 40.2], [-10.18, -10.11, 40.2], [-12.47, -8.99, 39.52], [-8.22, -0.32, 38.77], [-5.19, -0.83, 38.77], [-14.39, -10.39, 38.14], [-6.99, -2.21, 37.51], [-10.27, -10.16, 37.51], [-12.47, -8.99, 36.88], [-5.11, -0.81, 36.15], [-8.3, -0.34, 36.15], [-14.39, -10.39, 35.39], [-10.17, -10.11, 34.77], [-7.08, -2.25, 34.77], [-12.47, -8.98, 34.09], [-5.08, -0.79, 33.49], [-8.34, -0.35, 33.48], [-10.51, -7.58, 32.84], [-7.06, -2.2, 32.14], [-10.22, -10.13, 32.13], [-12.44, -9.07, 31.16], [-8.29, -0.31, 30.68], [-5.14, -0.76, 30.86], [-14.48, -10.4, 30.14], [-5.13, -9.47, 41.3], [-8.29, -8.51, 41.31], [-6.71, -4.78, 40.85], [-7.08, -10.68, 40.2], [-6.34, -7.31, 40.2], [-8.63, -6.18, 39.52], [-8.22, -8.73, 38.77], [-5.19, -9.25, 38.77], [-10.55, -7.59, 38.14], [-6.99, -10.62, 37.51], [-6.43, -7.36, 37.51], [-8.63, -6.19, 36.88], [-5.11, -9.23, 36.15], [-8.3, -8.76, 36.15], [-10.54, -7.59, 35.39], [-6.33, -7.32, 34.75], [-7.08, -10.67, 34.77], [-8.63, -6.19, 34.1], [-5.08, -9.22, 33.45], [-8.31, -8.8, 33.5], [-6.73, -4.77, 32.85], [-7.02, -10.69, 32.12], [-6.38, -7.35, 32.1], [-8.57, -6.24, 31.22], [-8.16, -8.85, 30.81], [-5.12, -9.19, 30.73], [-10.36, -7.82, 30.15], [-12.81, -6.67, 41.3], [-4.45, -5.7, 41.31], [-2.87, -1.98, 40.85], [-3.24, -7.87, 40.2], [-2.51, -4.5, 40.2], [-4.79, -3.38, 39.52], [-4.38, -5.93, 38.77], [-12.87, -6.44, 38.77], [-6.71, -4.78, 38.14], [-3.15, -7.82, 37.51], [-2.59, -4.55, 37.51], [-4.79, -3.38, 36.88], [-12.79, -6.42, 36.15], [-4.47, -5.95, 36.15], [-6.71, -4.79, 35.4], [-2.5, -4.51, 34.74], [-3.24, -7.87, 34.75], [-4.79, -3.39, 34.14], [-12.75, -6.39, 33.48], [-4.49, -5.99, 33.49], [-2.87, -2.01, 32.84], [-3.17, -7.86, 32.04], [-2.54, -4.55, 32.07], [-4.82, -3.33, 31.41], [-4.61, -5.83, 30.92], [-12.58, -6.62, 30.95], [-6.67, -4.63, 30.11], [-8.97, -3.86, 41.3], [-12.13, -2.9, 41.31], [-14.39, -10.39, 40.85], [-10.92, -5.07, 40.2], [-10.18, -1.7, 40.2], [-0.95, -0.57, 39.52], [-12.06, -3.12, 38.77], [-9.03, -3.64, 38.77], [-2.87, -1.98, 38.14], [-10.82, -5.01, 37.51], [-10.27, -1.75, 37.51], [-0.95, -0.58, 36.88], [-8.95, -3.62, 36.15], [-12.14, -3.15, 36.15], [-2.87, -1.99, 35.4], [-10.18, -1.7, 34.76], [-10.91, -5.05, 34.75], [-0.95, -0.59, 34.09], [-8.94, -3.57, 33.5], [-12.17, -3.19, 33.48], [-14.38, -10.39, 32.84], [-10.85, -5.0, 32.04], [-10.24, -1.69, 32.06], [-1.01, -0.54, 31.21], [-12.22, -3.01, 30.81], [-8.91, -3.59, 30.85], [-3.03, -1.98, 30.03]], "relaxed_positions_A": [[-10.57, -9.14, 6.69], [-8.65, -10.79, 7.38], [-8.65, -6.27, 7.43], [-10.56, -1.45, 8.51], [-10.56, -7.39, 8.62], [-8.64, -3.62, 9.37], [-8.64, -9.91, 9.65], [-10.56, -4.97, 10.4], [-10.57, -0.42, 10.75], [-8.64, -2.2, 11.42], [-10.56, -7.75, 12.42], [-8.64, -6.0, 13.08], [-8.64, -10.54, 13.35], [-10.56, -4.24, 14.2], [-10.56, -9.27, 14.44], [-8.64, -1.95, 15.1], [-8.64, -6.98, 15.34], [-10.56, -0.68, 16.19], [-10.56, -5.22, 16.46], [-8.64, -3.47, 17.11], [-10.56, -9.08, 18.14], [-8.64, -10.83, 18.8], [-8.64, -6.29, 19.07], [-10.56, -1.37, 19.92], [-10.56, -7.56, 20.16], [-8.64, -3.66, 20.82], [-8.64, -9.85, 21.06], [-10.56, -4.93, 21.91], [-10.56, -0.39, 22.18], [-8.64, -2.14, 22.84], [-10.55, -7.94, 23.59], [-8.91, -6.06, 23.96], [-8.67, -10.78, 24.87], [-10.2, -5.14, 25.87], [-10.34, -9.14, 25.74], [-8.23, -1.47, 26.93], [-8.77, -8.72, 28.77], [-10.83, -0.26, 28.1], [-10.85, -5.38, 29.11], [-8.52, -3.77, 28.69], [-6.73, -9.14, 6.69], [-4.81, -10.79, 7.38], [-4.81, -6.27, 7.43], [-6.72, -1.45, 8.51], [-6.73, -7.39, 8.62], [-4.8, -3.62, 9.37], [-4.8, -9.91, 9.65], [-6.72, -4.97, 10.4], [-6.73, -0.42, 10.75], [-4.8, -2.2, 11.42], [-6.72, -7.75, 12.42], [-4.8, -6.0, 13.08], [-4.8, -10.54, 13.35], [-6.72, -4.24, 14.2], [-6.72, -9.27, 14.44], [-4.8, -1.95, 15.1], [-4.8, -6.98, 15.34], [-6.72, -0.68, 16.19], [-6.72, -5.22, 16.46], [-4.8, -3.47, 17.11], [-6.72, -9.08, 18.14], [-4.8, -10.83, 18.8], [-4.8, -6.29, 19.07], [-6.72, -1.37, 19.92], [-6.72, -7.56, 20.16], [-4.8, -3.66, 20.82], [-4.8, -9.85, 21.06], [-6.72, -4.93, 21.91], [-6.72, -0.39, 22.18], [-4.8, -2.14, 22.84], [-6.91, -7.73, 23.97], [-4.53, -5.83, 24.66], [-5.12, -10.7, 24.95], [-6.59, -4.42, 25.86], [-6.89, -9.26, 25.88], [-5.37, -2.3, 26.53], [-4.8, -7.26, 26.74], [-7.31, -0.13, 28.76], [-6.94, -6.14, 27.67], [-4.94, -3.27, 28.85], [-14.4, -9.14, 6.69], [-12.48, -10.79, 7.38], [-12.48, -6.27, 7.43], [-2.88, -1.45, 8.51], [-2.89, -7.39, 8.62], [-12.48, -3.62, 9.37], [-12.48, -9.91, 9.65], [-2.88, -4.97, 10.4], [-2.89, -0.42, 10.75], [-0.97, -2.2, 11.42], [-2.88, -7.75, 12.42], [-12.48, -6.0, 13.08], [-12.48, -10.54, 13.35], [-2.88, -4.24, 14.2], [-14.4, -9.27, 14.44], [-0.96, -1.95, 15.1], [-12.48, -6.98, 15.34], [-2.88, -0.68, 16.19], [-2.88, -5.22, 16.46], [-12.48, -3.47, 17.11], [-14.4, -9.08, 18.14], [-12.48, -10.83, 18.8], [-12.48, -6.29, 19.07], [-2.88, -1.37, 19.92], [-2.88, -7.56, 20.16], [-12.48, -3.66, 20.82], [-12.48, -9.85, 21.06], [-2.88, -4.93, 21.91], [-2.88, -0.39, 22.18], [-0.96, -2.14, 22.84], [-2.91, -7.82, 23.79], [-12.44, -5.84, 24.75], [-12.16, -10.7, 25.12], [-2.76, -4.45, 25.8], [-14.23, -9.04, 25.87], [-1.14, -1.33, 26.7], [-12.51, -7.41, 26.7], [-3.04, -0.55, 28.04], [-3.02, -7.57, 29.2], [-1.29, -3.18, 28.78], [-5.1, -1.06, 41.41], [-8.26, -0.1, 41.42], [-10.52, -7.6, 40.96], [-7.05, -2.27, 40.31], [-10.15, -10.12, 40.31], [-12.44, -9.0, 39.64], [-8.19, -0.33, 38.88], [-5.16, -0.84, 38.88], [-14.36, -10.4, 38.25], [-6.96, -2.21, 37.62], [-10.24, -10.17, 37.62], [-12.44, -9.0, 36.99], [-5.08, -0.82, 36.26], [-8.27, -0.35, 36.26], [-14.36, -10.4, 35.49], [-10.15, -10.14, 34.85], [-7.05, -2.25, 34.84], [-12.44, -9.0, 34.19], [-5.04, -0.82, 33.55], [-8.3, -0.33, 33.54], [-10.52, -7.57, 32.9], [-7.02, -2.23, 32.19], [-10.2, -10.13, 32.21], [-12.45, -9.03, 31.29], [-8.3, -0.24, 30.74], [-5.1, -0.83, 30.92], [-14.45, -10.32, 30.12], [-5.1, -9.48, 41.41], [-8.26, -8.51, 41.42], [-6.68, -4.79, 40.96], [-7.05, -10.68, 40.31], [-6.31, -7.31, 40.31], [-8.6, -6.19, 39.64], [-8.19, -8.74, 38.88], [-5.16, -9.25, 38.88], [-10.52, -7.6, 38.25], [-6.96, -10.63, 37.62], [-6.4, -7.37, 37.62], [-8.6, -6.19, 36.99], [-5.08, -9.24, 36.26], [-8.27, -8.77, 36.26], [-10.52, -7.6, 35.49], [-6.3, -7.34, 34.83], [-7.04, -10.66, 34.85], [-8.6, -6.18, 34.17], [-5.05, -9.22, 33.53], [-8.31, -8.78, 33.57], [-6.67, -4.8, 32.9], [-7.02, -10.71, 32.2], [-6.35, -7.34, 32.15], [-8.57, -6.23, 31.28], [-8.21, -8.83, 30.87], [-5.1, -9.21, 30.82], [-10.41, -7.81, 30.23], [-12.78, -6.67, 41.41], [-4.42, -5.71, 41.42], [-2.84, -1.99, 40.96], [-3.21, -7.88, 40.31], [-2.48, -4.51, 40.31], [-4.76, -3.39, 39.64], [-4.35, -5.94, 38.88], [-12.84, -6.45, 38.88], [-6.68, -4.79, 38.25], [-3.12, -7.82, 37.62], [-2.56, -4.56, 37.62], [-4.76, -3.39, 36.99], [-12.76, -6.43, 36.26], [-4.44, -5.96, 36.26], [-6.68, -4.8, 35.5], [-2.47, -4.55, 34.81], [-3.21, -7.85, 34.86], [-4.76, -3.4, 34.21], [-12.72, -6.44, 33.52], [-4.47, -5.98, 33.53], [-2.84, -2.01, 32.91], [-3.14, -7.85, 32.2], [-2.47, -4.54, 32.15], [-4.75, -3.38, 31.45], [-4.5, -6.08, 30.76], [-12.7, -6.56, 30.81], [-6.58, -4.68, 30.16], [-8.94, -3.87, 41.41], [-12.1, -2.9, 41.42], [-14.36, -10.4, 40.96], [-10.89, -5.07, 40.31], [-10.15, -1.7, 40.31], [-0.92, -0.58, 39.64], [-12.03, -3.13, 38.88], [-9.0, -3.64, 38.88], [-2.84, -1.99, 38.25], [-10.79, -5.02, 37.62], [-10.24, -1.76, 37.62], [-0.92, -0.58, 36.99], [-8.92, -3.63, 36.26], [-12.11, -3.16, 36.26], [-2.84, -1.99, 35.5], [-10.15, -1.73, 34.82], [-10.88, -5.05, 34.83], [-0.92, -0.6, 34.16], [-8.89, -3.59, 33.56], [-12.13, -3.18, 33.55], [-14.37, -10.39, 32.91], [-10.87, -5.0, 32.06], [-10.15, -1.7, 32.12], [-0.96, -0.54, 31.28], [-12.15, -2.99, 30.84], [-8.85, -3.61, 30.84], [-2.99, -1.99, 30.1]], "largest_force_eV_per_A": 0.045}, "notes_on_the_results": {"warnings": ["The joined cell has rearranged, moving an atom of Sb in Sb₂S₃ by 2.7 Å, and another search could end elsewhere.", "The crystals have begun to react or mix, and the values include that. These atoms have lost at least half of their shortest bonds to their own crystal, and are bonded to the other: 2 S of Sb₂S₃ (from Sb to Si), 1 Sb of Sb₂S₃ (from S to Ta), 1 S of Sb₂S₃ (from Sb to Ta) and 1 Sb of Sb₂S₃ (from S to Si)."]}, "run_times": ["structure search with the learned potential PET-MAD and D3 (228 atoms): 571 s on 16 vCPUs (Intel Xeon).", "r²SCAN+rVV10 potentials and edges of a bulk crystal in our DFT code (20 atoms): 6 s on 16 vCPUs (AMD EPYC).", "HSE06 band edges of a bulk crystal in our DFT code (20 atoms): 18 s on 16 vCPUs (AMD EPYC).", "r²SCAN+rVV10 relaxation of a slab in our DFT code, 5 runs (108 to 228 atoms): 114 to 1,844 s each on 16 vCPUs (Intel Xeon).", "r²SCAN+rVV10 single point of a slab in our DFT code, 2 runs (228 atoms): 407 to 490 s each on 60 vCPUs (Intel Xeon).", "r²SCAN+rVV10 single point of a slab in our DFT code, 3 runs (108 to 120 atoms): 77 to 405 s each on 16 vCPUs (Intel Xeon)."]}